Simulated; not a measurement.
{"formula": "Ba4Sb2O9", "space_group": "P6_3/m", "property": "band gap", "method": {"name": "HSE06, without phonons or spin–orbit coupling, but for the values that name the coupling", "program": "dft"}, "notes": ["The change that spin–orbit coupling makes to the gap is from HSE06 made self-consistent with it."], "structure": {"cell": {"a": 6.102, "c": 16.468}, "sites": [["Ba", "2a", 0, 0, 0.25], ["Ba", "2b", 0, 0, 0], ["Ba", "4f", "1/3", "2/3", 0.1258], ["Sb", "4f", "1/3", "2/3", 0.6613], ["O", "6h", 0.4785, 0.0497, 0.25], ["O", "12i", 0.1104, 0.3529, 0.6072]], "relaxed_in": "r²SCAN", "starting_structure": "a guess, made by putting other elements into another crystal's structure, and relaxing or resizing it with learned potentials"}, "values": {"band_gap_eV": 4.91, "gap_type": "indirect", "valence_top_at": "M", "conduction_bottom_at": "Γ", "least_direct_gap_eV": 5.0, "least_direct_gap_at": "Γ", "band_gap_with_spin_orbit_eV": 4.92, "least_direct_gap_with_spin_orbit_eV": 5.01}, "ground_state": {"method": "r²SCAN", "program": "dft", "energy_above_hull_meV_per_atom": 0, "band_gap_eV": 3.95, "band_gap_with_spin_orbit_eV": 3.95, "magnetic_order": "none"}, "notes_on_the_results": {"on_the_method": {"known_error": "In our tests on crystals other than halides to which it gave 4 to 6 eV, HSE06 missed 14 measured band gaps by 0.4 eV on average, nearly always too narrow, and 28 edges of absorption by as much, either way."}}, "run_times": {"this_property": ["HSE06 single point with band energies, 2 runs (30 atoms, bands at 2 k-points): 34 s (9 k-points) and 43 s (18 k-points) on 16 vCPUs (AMD EPYC).", "HSE06+SOC single point with band energies (30 atoms, 9 k-points, bands at 2 k-points): 1.8 min on 32 vCPUs (AMD EPYC).", "Together these used 78 vCPU-minutes."]}}